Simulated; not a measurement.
{"formula": "Mg2MnAl3", "space_group": "Cmcm", "property": "magnetocrystalline anisotropy and orbital moments", "method": {"name": "r²SCAN with spin–orbit coupling, in the projected form, by second variation, summed by tetrahedra", "program": "dft", "known_error": "On 20 ferromagnetic metals in our tests, given their measured structures and orders, it had the measured easy direction for 16 and the anisotropy constant within a factor of two for 10, but another order can reverse its sign. r²SCAN has no unique form for spins that can tilt. On 60 random magnets with small cells, in the DFT code but with smearing, older PAW data and coarser k-meshes, the spin–orbit part in its multicollinear form, which we trust less, differed from the projected form's by a median of 21%, and had the other sign for 6. In the projected form, second variation came within 10% of self-consistent runs for 56 of the 58 of those that had both."}, "notes": ["In the calculated order, spins are opposed in all of the Mn–Mn pairs at 5.17 Å and in none at 5.20 Å. The real crystal's pattern can be another.", "The anisotropy is for 0 K, and includes the dipolar energy. We haven't tested the orbital moments against measurements.", "An element's sites are numbered as they come in the structure.", "The remaining notes are on the crystal's structure and ground state.", "r²SCAN can give a metal moments that are too large, or that the real one lacks, and can choose the wrong order."], "values": {"anisotropy_constant_MJ_per_m3": 0.015, "anisotropy_energy_meV_per_magnetic_atom": 0.0099, "easy_axis": "c", "hard_axis": "b", "direction_is_clear_of_the_k_point_error": false, "orbital_moments_μB": {"spins along c": {"Mn": 0.021}, "spins along a": {"Mn": 0.019}}}, "structure": {"cell": {"a": 5.369, "b": 8.912, "c": 8.622}, "sites": [["Mg", "8f", 0, 0.3305, 0.0639], ["Mn", "4c", 0, 0.8402, 0.25], ["Al", "4a", 0, 0, 0], ["Al", "8g", 0.242, 0.5913, 0.25]], "relaxed_in": "r²SCAN", "starting_structure": "a guess, made by putting other elements into another crystal's structure, and relaxing or resizing it with learned potentials"}, "ground_state": {"method": "r²SCAN", "program": "dft", "energy_above_hull_meV_per_atom": 0, "magnetic_order": "antiferromagnetic"}, "notes_on_the_results": {"notes": ["Spin–orbit coupling is added to the collinear state by second variation. In r²SCAN the spin moments within atomic spheres are Mn ±3.10, Al2 ±0.07 μB.", "The easiest direction comes out as c. Spins along a cost 0.0099 meV per magnetic atom more, and along b, the hardest, 0.1082. The barrier between the first two is K = 0.0154 MJ/m³, to within about 0.0186 from the k-points and how they are summed. K is too near its error, so which direction is easier isn't settled.", "In meV per magnetic atom, the energy along a less that along c is made of +0.0328 from spin–orbit coupling in second variation with smearing, −0.0017 from removing the smearing and −0.0212 from the dipolar fields between the atoms (without a sample's shape). Half the change in each element's spin–orbit energy is Mg −0.0003, Mn +0.0339, Al −0.0010. That splits what two elements cause together equally between them, and would add up to the first part if second order were exact.", "Orbital moments are means over a site's atoms, projected on orthogonalised (Löwdin) atomic orbitals, in second variation, and positive where parallel to the atom's spin.", "The dipolar part is summed over the spin density of the run without spin–orbit coupling. It leaves out each atom's field on itself, taking an atom to be all the points that lie nearest to it. With touching spheres as the atoms, it would be −0.0215 meV per magnetic atom, in place of −0.0212.", "In its projected form, r²SCAN sees the spin density only along the direction that is being tested, so a tilt of the spins away from that direction has no exchange field.", "The finest k-mesh has 4,860 points. The directions' energies are summed on it by tetrahedra, which have no smearing but converge more slowly with the k-mesh. The density, the spin and orbital moments and the elements' shares have a Gaussian smearing of 0.1 eV. The PAW data and the cutoff, of 528 eV, are the defaults of the DFT code."]}, "run_times": {"this_property": ["r²SCAN single point (12 atoms, 180 k-points, spin-polarised): 29 s on 4 vCPUs (Intel Xeon).", "NumPy and SciPy, dipolar sum over the spin density: 6 s on 4 vCPUs (Intel Xeon).", "r²SCAN single point with force-theorem magnetic anisotropy, continued from the converged state, 2 runs (12 atoms, 180 k-points, spin-polarised): 4.8 min (1,440-point k-mesh for the non-self-consistent bands) and 10 min (4,860-point k-mesh for the non-self-consistent bands) on 4 vCPUs (Intel Xeon).", "Together these used 63 vCPU-minutes."]}}